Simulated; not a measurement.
{"formula": "Pd14PtZn", "space_group": "P4/mmm", "property": "plasma frequency and Fermi velocity", "method": {"name": "r²SCAN", "program": "The DFT code and BoltzTraP2 26.3.1", "known_error": "In our tests on 28 metals, its plasma frequencies missed the measured ones by 13% in the median and were mostly too high, most of all in the magnets Fe and FeSn, at 1.7 and 2.6 times the measured."}, "notes": ["BoltzTraP2 interpolated the bands from 10625 irreducible k-points. The sums over the Fermi surface are at 300 K, without spin–orbit coupling. The plasma frequency is Drude's, unscreened. All electrons are taken to have one mean free path λ, which isn't calculated. Correlations that make electrons heavier are left out.", "These are the figures of the magnetic order that is given, and can change much with that order.", "The remaining notes are on the crystal's structure and ground state.", "The magnetic orders were compared without spin–orbit coupling, which is strong on Pt, and can change which is lowest."], "caution": "The crystal's structure or ground state is in some doubt; see the notes after the results.", "structure": {"cell": {"a": 5.513, "c": 7.825}, "sites": [["Pd", "1a", 0, 0, 0], ["Pd", "1c", 0.5, 0.5, 0], ["Pd", "2e", 0, 0.5, 0.5], ["Pd", "2f", 0, 0.5, 0], ["Pd", "8r", 0.2515, 0.2515, 0.253], ["Pt", "1b", 0, 0, 0.5], ["Zn", "1d", 0.5, 0.5, 0.5]], "relaxed_in": "r²SCAN", "starting_structure": "a guess, made by putting other elements into another crystal's structure, and relaxing or resizing it with learned potentials"}, "values": {"plasma_frequency_eV": 4.97, "rms_fermi_velocity_1e5_m_per_s": 3.41, "resistivity_times_mean_free_path_1e-16_ohm_m2": 8.66, "lowest_plasma_frequency_eV": 4.6, "highest_plasma_frequency_eV": 5.14, "resistivity_times_mean_free_path_along_best_axis_1e-16_ohm_m2": 8.23, "resistivity_times_mean_free_path_along_worst_axis_1e-16_ohm_m2": 9.68, "spin_polarisation_of_current_percent": 0}, "ground_state": {"method": "r²SCAN", "program": "dft", "energy_above_hull_meV_per_atom": 3, "magnetic_order": "ferromagnetic"}, "notes_on_the_results": {"notes": ["The plasma frequency is 5.14 eV in the ab plane and 4.60 along c, with a root mean square of 4.97.", "The resistivity times λ is 8.23 × 10⁻¹⁶ Ω m² in the ab plane and 9.68 along c, with a harmonic mean of 8.66.", "The mean plasma frequency is 3.52 eV for the majority spin and 3.50 eV for the minority spin, which add in squares. In these sums the two spins have 0.21 and 1.00 states per eV and atom, with root-mean-square velocities of 5.81 and 2.65 × 10⁵ m/s. With one relaxation time, the current's spin polarisation is 0%.", "The remaining notes are on the crystal's structure and ground state.", "Learned potentials relaxed some other structures of this formula and put them higher, and DFT didn't calculate them, so one may still be lower.", "DFT often gives a metal weak moments that the real one lacks, so this one's may not be real."]}, "run_times": {"this_property": ["r²SCAN single point with band energies, 80 runs (16 atoms, 864 k-points, spin-polarised): from 25 s (bands at 40 k-points) to 4.2 min (bands at 259 k-points) on 16 vCPUs, summing to 2.2 h.", "BoltzTraP2, band interpolation and Boltzmann transport, 5 runs (16 atoms, 42 bands): from 19 s (40 irreducible k-points) to 69 s (1,443 irreducible k-points) on 4 vCPUs (AMD EPYC), summing to 3.4 min.", "BoltzTraP2, band interpolation and Boltzmann transport, 2 runs (16 atoms, 42 bands): 2.1 min (3,888 irreducible k-points) and 11 min (10,625 irreducible k-points) on 32 vCPUs (AMD EPYC).", "Together these used 43 vCPU-hours."]}}